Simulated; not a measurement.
{"series": "Adsorption of compounds of C on bare monoclinic HfO₂(001)", "what_changes": "the ligands", "about": "These values are gathered from the members' own records, and the series may have further members that aren't given here. A pair of members is compared in the methods that have both. The methods disagree on it if two put it in opposite orders, each by more than any stated margin, and it's otherwise too close to tell if one is within that margin. Signs are counted likewise. A percentage is null where the mean size is within the margin. Agreement between methods doesn't show that they're right.", "quantities": [{"quantity": "adsorption energy, in eV", "methods_and_checks": ["Plane-wave PAW DFT, with one adsorbate in a periodic slab's cell. A learned potential proposed the poses, r²SCAN+rVV10 relaxed the best, and the other functionals took its lowest structure, which they relaxed again on metals and left as it was elsewhere, so another form may be lower in them. Each value is for the lowest structure found in which the adsorbate stays whole, counted from the clean slab and the free adsorbate, and is negative for binding. A member that reacted in every start, or in effect in its lowest structure, is missing. Reactions weren't searched for and no barrier was calculated, so a member with no remark on a lower product may be only metastable too. Members can also differ in their cell, as each one's coverage shows, and unlike surfaces in their slab's thickness and in how fully they're ended."], "members": [{"member": "CH4", "note": "0.9 per nm²; H partly bonded to the surface's Hf at 2.57 Å; counted from a metastable form of the clean slab", "r²SCAN+rVV10": -0.29, "rev-vdW-DF2": -0.17, "RPBE-D3": -0.15, "HSE06-D3": -0.28, "ωB97M-V": -0.28}, {"member": "CHF3", "note": "0.9 per nm²; F bonded to the surface's Hf at 2.35 Å, with 2 Hf–O bonds of the slab opened; counted from a metastable form of the clean slab; its class is unchecked against measurements", "r²SCAN+rVV10": -0.74, "rev-vdW-DF2": -0.42, "RPBE-D3": -0.12, "HSE06-D3": -0.56, "ωB97M-V": -0.72}, {"member": "CF4", "note": "0.9 per nm²; F bonded to the surface's Hf at 2.52 Å; counted from a metastable form of the clean slab; its class is unchecked against measurements", "r²SCAN+rVV10": -0.4, "rev-vdW-DF2": -0.21, "RPBE-D3": -0.05, "HSE06-D3": -0.25, "ωB97M-V": -0.38}], "agreement": {"margin": 0.05, "all methods": {"on_each_member's_sign": {"agree": 2, "disagree": 0, "too_close_to_tell": 1}, "on_each_pair's_order": {"agree": 1, "disagree": 1, "too_close_to_tell": 1}}, "rev-vdW-DF2 against r²SCAN+rVV10": {"on_each_member's_sign": {"agree": 3, "disagree": 0}, "on_each_pair's_order": {"agree": 2, "disagree": 0, "too_close_to_tell": 1}, "mean_difference": 0.21, "mean_absolute_difference_as_percent_of_the_mean_size": 44.1, "mean_absolute_difference_in_changes_between_members_as_percent_of_their_mean_size": 44.4}, "RPBE-D3 against r²SCAN+rVV10": {"on_each_member's_sign": {"agree": 2, "disagree": 0, "too_close_to_tell": 1}, "on_each_pair's_order": {"agree": 1, "disagree": 1, "too_close_to_tell": 1}, "mean_difference": 0.37, "mean_absolute_difference_as_percent_of_the_mean_size": 77.6, "mean_absolute_difference_in_changes_between_members_as_percent_of_their_mean_size": 106.7}, "HSE06-D3 against r²SCAN+rVV10": {"on_each_member's_sign": {"agree": 3, "disagree": 0}, "on_each_pair's_order": {"agree": 2, "disagree": 0, "too_close_to_tell": 1}, "mean_difference": 0.113, "mean_absolute_difference_as_percent_of_the_mean_size": 23.8, "mean_absolute_difference_in_changes_between_members_as_percent_of_their_mean_size": 37.8}, "ωB97M-V against r²SCAN+rVV10": {"on_each_member's_sign": {"agree": 3, "disagree": 0}, "on_each_pair's_order": {"agree": 3, "disagree": 0}, "mean_difference": 0.0167, "mean_absolute_difference_as_percent_of_the_mean_size": 3.5, "mean_absolute_difference_in_changes_between_members_as_percent_of_their_mean_size": 2.2}}}]}